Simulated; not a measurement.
{"subject": "Diffusion of F as an interstitial along the (211) twin boundary of WSi2 (C11b)", "series": ["Interstitials diffusing along the (211) twin boundary of WSi2 (C11b), in which the moving element changes", "Diffusion of F as an interstitial along grain boundaries of WSi2 (C11b), in which the boundary changes"], "method": "Plane-wave PAW r²SCAN, at a cutoff of 570 eV, with no spin–orbit coupling, zero-point energy, tunnelling or entropy. The periodic cell has 162 sites and one defect, 8.4 Å from its images. Its size is fixed, as are the atoms at its second boundary, 12.9 Å away. The perfect crystal's cell has 81 sites, and meshes that are about as dense. The perfect crystal's lowest form, and another that our calculation of its segregation found, were also relaxed in r²SCAN in a cell of 432 sites, where that method puts the other one lower. That changes its lowest energy by -0.14 eV in r²SCAN, +0.03 eV in PBEsol and +0.03 eV in RPBE, and the segregation energies count from there. The perfect crystal's barriers are still the smaller cell's. A learned potential proposed the defect's forms and the hops between them, some of several atoms at once, within about 4.5 Å of the boundary. An optimiser of ours then relaxed on r²SCAN's forces the forms that might be lowest, and the forms and saddles of the lowest routes, aiming at 0.03 eV/Å, on 4 k-points and with a Gaussian smearing of 0.25 eV. Those runs had no spin. Hops in which atoms pass from site to site in a ring round the cell, or that take an antisite about half its width from the rest of the defect, were left out. Each relaxed hop was traced from end to end, in steps that move no atom by more than about 1 Å, so a short one may have no points but its ends and its top. No frequencies were calculated. Each energy is a single point on 27 k-points, with a search for lower electronic states, extrapolated from a smearing of 0.15 eV. There the program solves a few k-points and interpolates to the rest, and the search's trials take a coarser mesh. The other methods are such single points on r²SCAN's deciding structures, on 27 k-points, scaled to their own volume of WSi2: PBEsol (510 eV, lengths × 0.9988) and RPBE (510 eV, lengths × 1.011). Lengths, charges and moments are r²SCAN's. A route is a chain of hops that carries F on without end, at least partly along the named direction, and its migration barrier is its highest point over that defect's lowest form. Each migration barrier counts from the lowest state in its own cell, so where the boundary binds the mover it can have a higher one than the crystal and still carry more.", "known_errors": "In random cases without a gap, a second search, twice as hard and on another potential, changed the easiest direction's value by 0.03 eV on average (2% of the mean value), and by over 0.1 eV in 4 of 32, and the other direction's by 0.02 eV on average (1% of the mean value), and by over 0.1 eV in 3 of 32. In tests, mostly of metals' grain boundaries, a new search in a cell of about twice the area changed the easiest direction's value by 0.15 eV on average (8% of the mean value), and by over 0.1 eV in 7 of 12, and the other direction's by 0.13 eV on average (6% of the mean value), and by over 0.1 eV in 3 of 11. One ordered boundary or interface at 0 K isn't a real one, which is more disordered and has many routes. In MoSi2 and WSi2 a defect's energy can converge slowly with the cell's size. So a weak binding's sign may differ at a lower coverage. ", "lab_check": "Too few measurements could be compared to pass or fail our migration barriers in conducting compounds. The mean error of r²SCAN was 1.56 eV for 3 loosely measured activation energies of guests in films of TiN (205% of their size, with all of ours too high). Such measurements disagree widely, and a film may have open gaps between its grains.", "clean_boundary": {"method": "r²SCAN", "crystal": "C11b", "disorientation_deg": 42.16, "energy_J_m2": 1.596, "excess_volume_A": 0.22, "work_of_separation_J_m2": 3.33, "roomiest_hole_radius_A": 2.23, "roomiest_hole_radius_in_the_bulk_A": 1.74, "repeat_in_coincidence_cells": 1, "found_by": "A search of 1,173 trials on interatomic potentials, ranked by the learned PET-MAD, varied the grains' slide, the boundary's number of atoms and its repeat, at the crystal's composition. r²SCAN relaxed the lowest candidates, and this is the lowest of those that ended soundly, or the simplest that ties with it."}, "in_the_perfect_crystal": [{"defect": "F as an interstitial", "searched": {"PET-MAD": {"starts": 26, "forms": 3, "paths": 109}, "r²SCAN": {"forms": 3, "paths": 5, "further_tops_looked_at": 3}}, "forms": [{"form": "A", "F": {"neighbours_A": {"Si": [1.67]}, "next_atom_beyond_those_A": 2.14, "Voronoi_volume_A3": 10.2, "Bader_charge_e": -0.98}, "over_the_lowest_form_eV": {"r²SCAN": 0.0}}, {"form": "B", "F": {"neighbours_A": {"Si": [1.58]}, "next_atom_beyond_those_A": 1.99, "Voronoi_volume_A3": 10.5, "Bader_charge_e": -0.99}, "over_the_lowest_form_eV": {"r²SCAN": 0.03}}], "main_hops": [{"hop": 1, "between_forms": ["A", "B"], "atoms_that_move_A": [["F", 2.21]], "F_at_the_top": {"neighbours_A": {"Si": [1.65, 1.92], "W": [2.12]}, "next_atom_beyond_those_A": 2.49, "Voronoi_volume_A3": 10.1, "Bader_charge_e": -1.04}, "top_over_its_two_ends_eV": {"r²SCAN": [0.32, 0.28]}, "top_over_the_lowest_form_eV": {"r²SCAN": 0.32}}], "lowest_route_in_any_direction": {"hops_in_a_repeat": 2, "repeat_A": 3.21, "highest_hop": 1, "migration_barrier_eV": {"r²SCAN": 0.32, "PBEsol": 0.3, "RPBE": 0.27}}}], "at_the_boundary": [{"defect": "F as an interstitial", "searched": {"PET-MAD": {"starts": 108, "forms": 30, "paths": 402}, "r²SCAN": {"forms": 7, "paths": 4, "further_tops_looked_at": 30}}, "forms": [{"form": "A", "F": {"height_A": 0.83, "neighbours_A": {"Si": [1.68]}, "next_atom_beyond_those_A": 2.14, "Voronoi_volume_A3": 12.0, "Bader_charge_e": -0.94}, "atoms_between_sites": ["F", "Si"], "host_atoms_well_off_their_sites": 1, "over_the_lowest_form_eV": {"r²SCAN": 0.0}}, {"form": "B", "F": {"height_A": 0.32, "neighbours_A": {"Si": [1.75, 1.77]}, "next_atom_beyond_those_A": 2.53, "Voronoi_volume_A3": 11.6, "Bader_charge_e": -1.03}, "atoms_between_sites": ["F", "Si"], "host_atoms_well_off_their_sites": 1, "over_the_lowest_form_eV": {"r²SCAN": 0.35}}], "main_hops": [{"hop": 1, "between_forms": ["B", "A"], "atoms_that_move_A": [["F", 2.65], ["Si", 1.04]], "F_at_the_top": {"height_A": 1.0, "neighbours_A": {"Si": [1.83, 2.15], "W": [2.05]}, "next_atom_beyond_those_A": 2.55, "Voronoi_volume_A3": 12.3, "Bader_charge_e": -0.94}, "top_over_its_two_ends_eV": {"r²SCAN": [0.71, 1.06]}, "top_over_the_lowest_form_eV": {"r²SCAN": 1.06}}, {"hop": 2, "between_forms": ["B", "A"], "atoms_that_move_A": [["F", 2.75], ["Si", 0.95]], "F_at_the_top": {"height_A": 1.04, "neighbours_A": {"Si": [1.74]}, "next_atom_beyond_those_A": 2.1, "Voronoi_volume_A3": 12.7, "Bader_charge_e": -0.95}, "top_over_its_two_ends_eV": {"r²SCAN": [0.85, 1.2]}, "top_over_the_lowest_form_eV": {"r²SCAN": 1.2}}], "lowest_route_along_[1-20]": {"hops_in_a_repeat": 2, "repeat_A": {"[1-20]": 2.15, "[21-5]": 3.97}, "highest_hop": 2, "migration_barrier_eV": {"r²SCAN": 1.2, "PBEsol": 1.25, "RPBE": 1.11}}, "lowest_route_along_[21-5]": {"hops_in_a_repeat": 2, "repeat_A": {"[1-20]": 2.15, "[21-5]": 3.97}, "highest_hop": 2, "migration_barrier_eV": {"r²SCAN": 1.2, "PBEsol": 1.25, "RPBE": 1.11}}}], "result": {"in the perfect crystal": {"migration_barrier_eV": {"r²SCAN": 0.32, "PBEsol": 0.3, "RPBE": 0.27}}, "along [1-20]": {"migration_barrier_eV": {"r²SCAN": 1.2, "PBEsol": 1.25, "RPBE": 1.11}}, "along [21-5]": {"migration_barrier_eV": {"r²SCAN": 1.2, "PBEsol": 1.25, "RPBE": 1.11}}, "segregation_energy_eV_negative_if_bound": {"r²SCAN": -3.11, "PBEsol": -3.11, "RPBE": -3.02}, "easiest_top_over_the_lowest_state_in_the_perfect_crystal_eV": {"r²SCAN": -1.91, "PBEsol": -1.86, "RPBE": -1.91}, "easiest_direction_less_the_perfect_crystal_eV": {"r²SCAN": 0.88, "PBEsol": 0.95, "RPBE": 0.84}, "agreement": "The methods agree on the sign. In r²SCAN, PBEsol and RPBE the migration barrier is higher along the boundary. They span 0.11 eV, or 12% of the largest.", "with_the_segregation_energy_counted": {"about": "That difference plus the segregation energy is the change in the activation energy of the flux that this defect carries, while it's dilute and in equilibrium with the perfect crystal. A strongly bound one soon fills its sites, and then gains less. Another defect may carry more.", "easiest_direction_less_the_perfect_crystal_eV": {"r²SCAN": -2.23, "PBEsol": -2.16, "RPBE": -2.18}, "agreement": "The methods agree on the sign. In r²SCAN, PBEsol and RPBE that flux has a lower activation energy along the boundary. They span 0.07 eV, or 3% of the largest."}, "log10_rates": {"about": "The common logarithm of (kT/h) exp(−E/kT), per second, with that migration barrier as E. The prefactor is assumed, and entropies and correlation are left out, so it may be off by a few powers of ten. It's for a defect that is already there.", "at_100_C": {"easiest direction": {"r²SCAN": -3.3, "PBEsol": -4.0, "RPBE": -2.1, "spread": 1.9}, "perfect crystal": {"r²SCAN": 8.6, "PBEsol": 8.8, "RPBE": 9.2, "spread": 0.6}}, "at_400_C": {"easiest direction": {"r²SCAN": 4.2, "PBEsol": 3.8, "RPBE": 4.8, "spread": 1.0}, "perfect crystal": {"r²SCAN": 10.8, "PBEsol": 10.9, "RPBE": 11.1, "spread": 0.3}}}}, "structures": {"of": "F as an interstitial, at the boundary, relaxed in r²SCAN", "cell_A": [[9.3358, 3.9674, 0.0], [-2.8725, 7.9348, 0.0], [0.0, 0.0, 25.8618]], "boundary_at_z_A": 12.93, "symbols": "Si Si W Si W Si Si W Si Si Si W Si W Si Si W Si Si Si W Si W Si Si W Si Si W Si Si W Si Si W Si Si W Si Si W Si Si W Si Si W Si Si Si W Si W Si Si W Si Si W Si Si W Si Si W Si Si W Si Si W Si Si W Si Si W Si Si W Si Si W Si Si W Si Si W Si Si W Si Si Si W Si W Si Si W Si Si W Si Si W Si Si W Si Si W Si Si W Si Si W Si Si W Si Si W Si Si W Si Si W Si Si W Si Si W Si Si Si W Si W Si Si W Si Si W Si Si W Si Si W Si Si W Si Si W Si F", "lowest_form_A": [[1.05, 0.14, 0.0], [3.85, -2.56, 0.0], [5.83, -1.08, 0.0], [2.86, 1.69, 1.21], [2.89, -0.89, 1.57], [5.04, 0.48, 1.99], [5.04, 0.48, 23.87], [2.89, -0.89, 24.29], [2.86, 1.69, 24.65], [3.21, 4.11, 0.0], [6.0, 1.41, 0.0], [7.98, 2.88, 0.0], [5.01, 5.66, 1.21], [5.04, 3.08, 1.57], [7.2, 4.45, 1.99], [7.2, 4.45, 23.87], [5.04, 3.08, 24.29], [5.01, 5.66, 24.65], [5.36, 8.08, 0.0], [8.16, 5.38, 0.0], [10.14, 6.85, 0.0], [7.16, 9.62, 1.21], [7.2, 7.05, 1.57], [9.35, 8.41, 1.99], [9.35, 8.41, 23.87], [7.2, 7.05, 24.29], [7.16, 9.62, 24.65], [5.06, -2.06, 2.44], [2.14, 3.31, 2.95], [2.13, 0.74, 3.42], [4.32, 2.17, 3.85], [4.31, -0.4, 4.34], [4.3, -2.96, 4.83], [1.44, 2.44, 5.26], [1.44, -0.13, 5.76], [3.59, 1.26, 6.22], [3.59, -1.27, 6.68], [5.75, 0.13, 7.15], [5.74, -2.45, 7.64], [2.88, 2.94, 8.08], [2.87, 0.39, 8.56], [2.86, -2.18, 9.05], [5.01, -0.77, 9.45], [5.04, -3.31, 9.95], [2.1, 2.06, 10.46], [2.14, -0.49, 10.92], [4.28, 0.89, 11.28], [4.32, -1.68, 11.75], [6.38, -0.31, 12.14], [3.36, 2.52, 12.91], [1.34, 1.08, 12.92], [4.17, -1.8, 14.14], [4.26, 0.88, 14.54], [2.11, -0.48, 14.94], [2.09, 2.08, 15.38], [5.03, -3.31, 15.9], [5.03, -0.75, 16.38], [2.85, -2.17, 16.81], [2.86, 0.4, 17.27], [2.87, 2.95, 17.78], [5.73, -2.44, 18.22], [5.73, 0.13, 18.72], [3.59, -1.27, 19.18], [3.58, 1.27, 19.64], [1.44, -0.13, 20.1], [1.44, 2.44, 20.6], [4.3, -2.95, 21.03], [4.3, -0.4, 21.53], [4.31, 2.17, 22.01], [2.13, 0.74, 22.44], [2.14, 3.31, 22.91], [5.06, -2.06, 23.42], [7.22, 1.9, 2.43], [4.3, 7.28, 2.95], [4.28, 4.71, 3.42], [6.47, 6.14, 3.85], [6.46, 3.57, 4.33], [6.46, 1.01, 4.82], [3.6, 6.4, 5.25], [3.59, 3.83, 5.75], [5.75, 5.23, 6.21], [5.75, 2.69, 6.67], [7.9, 4.09, 7.15], [7.91, 1.52, 7.62], [5.04, 6.91, 8.07], [5.04, 4.35, 8.55], [5.02, 1.79, 9.02], [7.2, 3.21, 9.5], [7.19, 0.63, 9.97], [4.31, 5.97, 10.4], [4.29, 3.47, 10.91], [6.45, 4.84, 11.34], [6.43, 2.27, 11.77], [8.28, 3.81, 12.93], [5.54, 6.49, 12.96], [3.53, 4.99, 12.86], [6.51, 2.33, 14.2], [6.44, 4.84, 14.53], [4.28, 3.47, 14.92], [4.28, 6.01, 15.43], [7.2, 0.69, 16.0], [7.2, 3.23, 16.4], [5.01, 1.8, 16.83], [5.01, 4.37, 17.29], [5.03, 6.91, 17.8], [7.89, 1.54, 18.24], [7.89, 4.11, 18.73], [5.74, 2.7, 19.19], [5.74, 5.24, 19.64], [3.59, 3.84, 20.11], [3.59, 6.41, 20.61], [6.46, 1.02, 21.04], [6.46, 3.57, 21.53], [6.47, 6.14, 22.01], [4.28, 4.71, 22.44], [4.3, 7.28, 22.91], [7.22, 1.9, 23.42], [9.37, 5.87, 2.44], [6.45, 11.25, 2.95], [6.44, 8.68, 3.42], [8.62, 10.11, 3.85], [8.62, 7.53, 4.34], [8.61, 4.98, 4.83], [5.76, 10.37, 5.25], [5.75, 7.8, 5.76], [7.9, 9.2, 6.22], [7.9, 6.66, 6.68], [10.05, 8.06, 7.15], [10.04, 5.49, 7.65], [7.19, 10.88, 8.08], [7.18, 8.33, 8.58], [7.18, 5.75, 9.05], [9.36, 7.19, 9.5], [9.34, 4.61, 9.96], [6.43, 9.99, 10.48], [6.49, 7.44, 10.93], [8.61, 8.82, 11.35], [8.64, 6.23, 11.72], [10.44, 7.76, 12.92], [7.65, 10.48, 12.93], [5.7, 9.03, 12.89], [8.61, 6.24, 14.15], [8.55, 8.79, 14.52], [6.4, 7.47, 14.94], [6.42, 10.01, 15.41], [9.34, 4.63, 15.91], [9.34, 7.19, 16.37], [7.17, 5.76, 16.81], [7.18, 8.33, 17.3], [7.18, 10.89, 17.79], [10.04, 5.5, 18.22], [10.04, 8.07, 18.71], [7.9, 6.67, 19.18], [7.89, 9.2, 19.64], [5.74, 7.81, 20.11], [5.75, 10.38, 20.61], [8.61, 4.99, 21.04], [8.62, 7.54, 21.53], [8.62, 10.11, 22.01], [6.44, 8.68, 22.45], [6.45, 11.25, 22.91], [9.37, 5.87, 23.42], [3.09, 7.77, 13.76]], "top_of_the_easiest_route_A": [[1.05, 0.14, 0.0], [3.85, -2.56, 0.0], [5.83, -1.08, 0.0], [2.86, 1.69, 1.21], [2.89, -0.89, 1.57], [5.04, 0.48, 1.99], [5.04, 0.48, 23.87], [2.89, -0.89, 24.29], [2.86, 1.69, 24.65], [3.21, 4.11, 0.0], [6.0, 1.41, 0.0], [7.98, 2.88, 0.0], [5.01, 5.66, 1.21], [5.04, 3.08, 1.57], [7.2, 4.45, 1.99], [7.2, 4.45, 23.87], [5.04, 3.08, 24.29], [5.01, 5.66, 24.65], [5.36, 8.08, 0.0], [8.16, 5.38, 0.0], [10.14, 6.85, 0.0], [7.16, 9.62, 1.21], [7.2, 7.05, 1.57], [9.35, 8.41, 1.99], [9.35, 8.41, 23.87], [7.2, 7.05, 24.29], [7.16, 9.62, 24.65], [5.06, -2.06, 2.44], [2.13, 3.32, 2.95], [2.12, 0.75, 3.41], [4.3, 2.18, 3.85], [4.3, -0.39, 4.33], [4.29, -2.94, 4.83], [1.43, 2.45, 5.25], [1.42, -0.12, 5.74], [3.56, 1.28, 6.22], [3.57, -1.26, 6.68], [5.71, 0.14, 7.14], [5.7, -2.42, 7.65], [2.84, 2.96, 8.08], [2.83, 0.4, 8.55], [2.84, -2.16, 9.04], [5.02, -0.71, 9.52], [4.99, -3.3, 9.98], [2.05, 2.08, 10.44], [2.07, -0.49, 10.9], [4.05, 0.91, 11.3], [4.3, -1.62, 11.73], [6.38, -0.26, 13.57], [3.35, 2.57, 12.97], [1.36, 1.08, 12.96], [4.33, -1.71, 14.12], [4.33, 0.87, 14.56], [2.19, -0.5, 14.96], [2.13, 2.06, 15.38], [5.06, -3.32, 15.93], [5.06, -0.78, 16.4], [2.89, -2.19, 16.82], [2.89, 0.39, 17.29], [2.89, 2.94, 17.78], [5.76, -2.46, 18.23], [5.76, 0.12, 18.72], [3.61, -1.28, 19.18], [3.6, 1.26, 19.65], [1.46, -0.14, 20.11], [1.46, 2.43, 20.61], [4.32, -2.96, 21.04], [4.32, -0.4, 21.53], [4.32, 2.17, 22.01], [2.14, 0.74, 22.45], [2.15, 3.31, 22.91], [5.07, -2.06, 23.43], [7.21, 1.9, 2.44], [4.29, 7.28, 2.95], [4.27, 4.71, 3.42], [6.46, 6.14, 3.85], [6.45, 3.57, 4.33], [6.44, 1.02, 4.82], [3.58, 6.41, 5.26], [3.57, 3.84, 5.75], [5.72, 5.24, 6.2], [5.71, 2.71, 6.67], [7.87, 4.11, 7.12], [7.88, 1.53, 7.6], [5.0, 6.94, 8.07], [4.98, 4.39, 8.54], [4.97, 1.8, 9.05], [7.09, 3.23, 9.36], [7.21, 0.65, 9.85], [4.24, 6.05, 10.48], [4.23, 3.52, 10.91], [6.41, 4.89, 11.29], [7.32, 2.64, 11.62], [8.5, 3.78, 13.46], [5.57, 6.5, 12.92], [3.53, 5.07, 13.01], [6.49, 2.23, 14.2], [6.47, 4.83, 14.53], [4.32, 3.47, 14.95], [4.3, 5.99, 15.43], [7.23, 0.61, 15.93], [7.22, 3.19, 16.42], [5.04, 1.78, 16.84], [5.06, 4.34, 17.31], [5.06, 6.9, 17.8], [7.93, 1.51, 18.26], [7.92, 4.08, 18.72], [5.76, 2.68, 19.19], [5.76, 5.22, 19.66], [3.61, 3.83, 20.11], [3.61, 6.4, 20.62], [6.47, 1.01, 21.04], [6.47, 3.56, 21.53], [6.48, 6.13, 22.02], [4.29, 4.7, 22.45], [4.3, 7.28, 22.91], [7.22, 1.9, 23.43], [9.37, 5.87, 2.43], [6.45, 11.25, 2.94], [6.43, 8.68, 3.41], [8.61, 10.11, 3.85], [8.6, 7.54, 4.33], [8.6, 4.99, 4.81], [5.74, 10.38, 5.24], [5.73, 7.81, 5.74], [7.88, 9.21, 6.2], [7.88, 6.67, 6.66], [10.03, 8.07, 7.14], [10.02, 5.5, 7.64], [7.16, 10.89, 8.04], [7.17, 8.34, 8.54], [7.14, 5.78, 9.03], [9.32, 7.2, 9.48], [9.3, 4.61, 9.94], [6.49, 9.98, 10.37], [6.43, 7.47, 10.92], [8.56, 8.81, 11.33], [8.6, 6.21, 11.72], [10.47, 7.8, 12.83], [7.76, 10.48, 12.94], [5.77, 9.01, 13.06], [8.67, 6.28, 14.12], [8.63, 8.81, 14.52], [6.51, 7.4, 14.98], [6.47, 9.97, 15.42], [9.35, 4.59, 15.88], [9.39, 7.18, 16.37], [7.2, 5.74, 16.82], [7.21, 8.31, 17.3], [7.21, 10.88, 17.79], [10.07, 5.48, 18.23], [10.06, 8.05, 18.72], [7.92, 6.66, 19.19], [7.92, 9.19, 19.65], [5.76, 7.79, 20.11], [5.77, 10.37, 20.62], [8.62, 4.98, 21.04], [8.63, 7.53, 21.53], [8.63, 10.1, 22.01], [6.45, 8.67, 22.45], [6.46, 11.25, 22.91], [9.38, 5.87, 23.43], [5.92, 1.64, 11.89]]}, "notes_on_the_results": {"doubts": ["For F as an interstitial, at the boundary: its lowest form also has Si of the clean cell over 0.7 Å from any site, as when the guest pushes an atom aside or takes its place."]}, "run_times": ["search for forms and paths on the learned potential PET-MAD (163 atoms): 2,437 s on 16 vCPUs (AMD EPYC).", "r²SCAN relaxations of forms, paths and saddles in the DFT code, 41 runs (82 to 163 atoms): 120 to 7,216 s each on 8 vCPUs (AMD EPYC, AMD EPYC 9755, Intel Xeon).", "search for forms and paths on the learned potential PET-MAD, 18 runs (82 to 163 atoms): 3 to 2,461 s each on 8 vCPUs (AMD EPYC, Intel Xeon).", "r²SCAN single point, with a search for lower electronic states, in the DFT code, 7 runs (163 to 433 atoms): 39 to 119 s each on one H100.", "PBEsol stresses of the perfect crystal, for its lattice, in the DFT code (3 atoms): 22 s on 16 vCPUs (AMD EPYC).", "PBEsol single point, with a search for lower electronic states, in the DFT code, 5 runs (163 to 433 atoms): 20 to 41 s each on one H100.", "RPBE stresses of the perfect crystal, for its lattice, in the DFT code (3 atoms): 25 s on 16 vCPUs (AMD EPYC).", "RPBE single point, with a search for lower electronic states, in the DFT code, 5 runs (163 to 433 atoms): 22 to 44 s each on one H100.", "r²SCAN single point, with a search for lower electronic states, in the DFT code (162 atoms): 504 s on 16 vCPUs (AMD EPYC).", "PBEsol single point, with a search for lower electronic states, in the DFT code (162 atoms): 537 s on 16 vCPUs (Intel Xeon Platinum 8488C).", "RPBE single point, with a search for lower electronic states, in the DFT code (162 atoms): 407 s on 16 vCPUs (Intel Xeon 6975P-C).", "r²SCAN single point, with a search for lower electronic states, in the DFT code, 5 runs (81 to 82 atoms): 285 to 646 s each on 8 vCPUs (AMD EPYC, AMD EPYC 9755).", "PBEsol single point, with a search for lower electronic states, in the DFT code, 5 runs (81 to 82 atoms): 159 to 242 s each on 8 vCPUs (AMD EPYC, AMD EPYC 9755, Intel Xeon).", "RPBE single point, with a search for lower electronic states, in the DFT code, 5 runs (81 to 82 atoms): 163 to 196 s each on 8 vCPUs (AMD EPYC, AMD EPYC 9755, Intel Xeon).", "r²SCAN relaxation (82 atoms): 92 s on 8 vCPUs (AMD EPYC).", "r²SCAN relaxation, 2 runs (433 atoms): 23 to 29 s each on one H100."]}